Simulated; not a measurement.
{"formula": "Sr3HgPtO6", "space_group": "R-3c", "property": "orbital make-up of the electronic states", "method": {"name": "r²SCAN, with Löwdin's projections of the states", "program": "our DFT code", "known_error": "In our tests on 61 crystals, our DFT code and VASP agreed within 0.05 eV on a centre and 1 point on a share nine times in ten, but another choice of orbitals often changes a share by 10 to 60% of itself, and typically moves a centre by 0.1 eV, or by 0.3 for an early metal's d and 0.7 for a metal's p."}, "notes": ["Our DFT code projects the states on free atoms' orbitals, made orthogonal by Löwdin's method, and our own script averages over energy, so counts and shares are approximate.", "A shell's centre is the mean energy of the middle 80% of its filled states, over all its element's atoms, and its marks are the means around their 10% and 90% points. Its count includes its share of the bonds, so a formally empty shell has one too.", "What a shell has below the lowest energy that is counted, as in the 2s bands of N, O and F, is left out, so its count can be short.", "Energies are from the valence-band top, and states are counted down to −12 eV, or −17 for Hg 5d. A shell may have gaps between its marks, so its centre is a mean and needn't be a level. Weight in a distant band can pull a mark far out, and the centre too.", "The shares of the highest filled and the lowest empty state are means over any states that are degenerate with them. Those within 0.3 eV can differ, since a flatter band nearby can outweigh that state.", "The empty d shell of Sr is projected on for the shares, and not for the counts.", "The d shell of Sr is wide enough to take in part of the neighbours' states, so its weight in the filled states can be too high.", "These states are calculated without spin–orbit coupling, which would split Hg 5d and Pt 5d.", "The remaining notes are on the crystal's structure and ground state.", "In our tests on compounds of Rh, Ir, Pd, Pt or Au with oxygen or a halogen, the gap in r²SCAN was typically 30 to 50% narrower than HSE06's, which may itself be too wide."], "caution": "Some of these results are doubtful; see the notes after them.", "values": {"filled_shells": {"Hg 5d": {"electrons_per_atom": 9.9, "centre_eV": -6.07, "lower_mark_eV": -6.6, "upper_mark_eV": -3.6}, "Pt 5d": {"electrons_per_atom": 7.6, "centre_eV": -3.84, "lower_mark_eV": -6.1, "upper_mark_eV": -0.4}, "O 2p": {"electrons_per_atom": 5.1, "centre_eV": -2.78, "lower_mark_eV": -5.6, "upper_mark_eV": -0.9}}, "shares_within_0.3_eV_of_the_valence_band_top_percent": {"O 2p": 59, "Pt 5d": 32, "Hg 5d": 4, "Sr 4d": 2, "the rest": 3}, "shares_within_0.3_eV_of_the_conduction_band_bottom_percent": {"O 2p": 29, "Sr 4d": 3, "Pt 5d": 2, "Hg 5d": 1, "the rest": 64}, "shares_of_the_highest_filled_state_percent": {"O 2p": 63, "Pt 5d": 30, "Hg 5d": 4, "Sr 4d": 1, "the rest": 2}, "shares_of_the_lowest_empty_state_percent": {"O 2p": 26, "Sr 4d": 3, "Pt 5d": 3, "Hg 5d": 1, "the rest": 68}}, "structure": {"cell": {"a": 9.581, "c": 12.023}, "sites": [["Sr", "18e", 0.3621, 0, 0.25], ["Hg", "6a", 0, 0, 0.25], ["Pt", "6b", 0, 0, 0], ["O", "36f", 0.0217, 0.1799, 0.3984]], "relaxed_in": "r²SCAN", "starting_structure": "a guess, made by putting other elements into another crystal's structure, and relaxing or resizing it with learned potentials"}, "ground_state": {"method": "r²SCAN", "program": "our DFT code", "energy_above_hull_meV_per_atom": 0, "magnetic_order": "none"}, "notes_on_the_results": {"notes": ["The rest of the states lies in shells that aren't named, such as most elements' outer s, or in no orbital, as between the atoms. At the conduction-band bottom it is so large that the named shells are a poor description. Most metals' empty p shells aren't projected on, so their neighbours' counts and shares take in part of that weight."]}, "run_times": {"this_property": ["Our DFT code, r²SCAN single point with density of states, 2 runs (22 atoms, 4×4×4 k-mesh, 8×8×8 k-mesh for the density of states): 23 to 29 s each on 16 vCPUs (Intel Xeon).", "Of these, the runs added for the analysis of the shells (methods run: r²SCAN) used 6.1 vCPU-minutes.", "Of these, the runs added for the analysis of the band edges (methods run: r²SCAN) used 7.7 vCPU-minutes.", "A calculation may also rest on runs that weren't added for it."]}}